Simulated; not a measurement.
{"formula": "V5Mn4P4", "space_group": "I4/m", "property": "magnetic ground state among collinear orders", "method": {"name": "r²SCAN", "program": "dft", "known_error": "On metals of V to Ni other than oxides and halides in our tests, it told rightly whether a magnet has a net moment or is an antiferromagnet in 82 of 96, made strong magnets' net moments 14% too large on average, and gave moments to 13 of 22 that have no magnetic order. Its competing phases and elements may have used any of our builds. Put on one zero, their energies agreed within 0.13 meV per atom in nine of ten, but about one magnetic run in fifty ended in another state."}, "notes": ["The moments are spins alone, and a site's is that within a sphere whose radius is about 0.4 of its atom's shortest bond.", "A label such as V2 counts that element's sites, in the structure's order.", "Plain r²SCAN's moments in the antiferromagnetic metals that we tested were about right where the measured ones are large, but 1 to 2 μB too high where those are about 2 μB or less. Plain r²SCAN also gives moments, small or large, to many metals that have no magnetic order."], "caution": "Some of these results are doubtful; see the notes after them.", "values": {"magnetic_order": "antiferromagnetic", "kind_of_order_is_decided_in_this_method": true, "net_moment_μB_per_formula_unit": 0.0, "site_moments_μB": {"V2": [0.53, -0.53, 0.11, -0.11], "Mn": [2.27, -2.27, 2.11, -2.11]}, "list_of_orders": [{"order": "the ground state's order (spins opposed in half of the Mn–Mn pairs at 2.51 Å, all at 2.62 Å, none at 3.39 Å and none at 4.56 Å)", "energy_meV_per_magnetic_atom": -51}, {"order": "spins opposed in half of the Mn–Mn pairs at 2.51 Å, all at 2.62 Å, none at 3.39 Å and all at 4.56 Å", "energy_meV_per_magnetic_atom": -40}, {"order": "spins opposed in half of the Mn–Mn pairs at 2.51 Å, all at 2.62 Å, all at 3.39 Å and half at 4.56 Å", "energy_meV_per_magnetic_atom": -9.4}, {"order": "parallel spins on Mn with V2 opposed", "energy_meV_per_magnetic_atom": 0}, {"order": "spins opposed in all of the Mn–Mn pairs at 2.51 Å, none at 2.62 Å, none at 3.39 Å and none at 4.56 Å", "energy_meV_per_magnetic_atom": 35}]}, "structure": {"cell": {"a": 9.659, "c": 3.389}, "sites": [["V", "2a", 0, 0, 0], ["V", "8h", 0.3056, 0.3798, 0], ["Mn", "8h", 0.1039, 0.5869, 0], ["P", "8h", 0.0645, 0.2416, 0]], "relaxed_in": "r²SCAN", "starting_structure": "a guess, made by putting other elements into a known structure and scaling its cell"}, "ground_state": {"method": "r²SCAN", "program": "dft", "energy_above_hull_meV_per_atom": 52}, "notes_on_the_results": {"notes": ["By their coarse meshes of k-points, the list's energies can be several meV off.", "Spins are opposed in half of the Mn–Mn pairs at 2.51 Å and in all at 2.62 Å.", "This is the lowest state found from 25 collinear starts. The list's distances and energies, per magnetic atom, are from rougher runs with fewer k-points, on one structure close to the final one. With the two compared states relaxed and with the full k-points, this state lies 27 meV per magnetic atom below the state whose large Mn spins are parallel. The list leaves out further states, from +22 up. The atoms that count as magnetic here are 2/5 of the V and all of the Mn.", "In its magnetic order, a distortion strains the crystal by up to 0.3% and shifts atoms by up to 0.02 Å, which is averaged out in the structure that is given."]}}